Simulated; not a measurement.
{"material": "Im-3m Ir₃Ge₇(100) on Fm-3m MgO(100)", "family": "metals on semiconductors and insulators", "design": {"substrate": "MgO", "film": "Ir3Ge7", "fit": 1}, "method": "One abrupt interface between two stoichiometric slabs in vacuum, at 0 K, with the film strained to the substrate. Indices are on the axes of each space group's standard setting. Each crystal was relaxed beforehand in r²SCAN+rVV10 in VASP. The learned potential PET-MAD ranked its faces and endings, and with D3 chose the arrangement, and but for magnetic metals and some other magnets set the film's thinning and inner displacements and each slab's far face, which DFT holds as they are. r²SCAN+rVV10 in our DFT code (PAW, 480 eV, dipole correction) relaxed up to 6 Å on each side of the interface, and the same atoms of each slab alone, for up to three pairs of endings. The values are those of the pair with the highest work of separation less the cost of its two cuts, which is the potential's less what the bare slabs gain in DFT. Band edges are those of the unstrained bulk crystals in HSE06, plus any spin–orbit shift from r²SCAN in VASP, lined up by the atoms' potentials in each slab's middle, and followed to the interface along any field there.", "check_against_measurements": {"summary": "The barriers were compared with published measurements on 249 pairs, whatever face was measured and with a pair's two barriers related by its measured gap, and were 0.45 eV off for electrons and 0.53 for holes (root mean square), with the largest misses on wide gaps. Their differences between two substrates under one metal beat predicting none, though for electrons only narrowly without the gaps of over 5 eV, but those between two metals on one substrate didn't: they were 0.44 eV off against 0.38, though 70% of those measured at 0.2 eV or more had the right sign. The works were compared with those of 62 pairs, mostly from liquid drops on ceramics or glass and then raised by 28% (the median by which the solid metals' calculated surface energies exceed their liquids' measured surface tensions), and were 0.76 J/m² too high on average, most of all on nitrides, SiC and diamond, and their differences were worse than predicting none (1.04 against 0.54 J/m²). The dipole is unchecked. Where two metals' barriers were calculated to differ by 0.65 eV or more, the measured difference was typically a third of that, so a ranking of metals is the calculation's, and may not hold in real contacts. The 25 electron barriers that were calculated at 0.6 eV or less, with 1.5 eV or more for holes, were 0.5 eV too low on average. About a fifth of the library was added after this comparison: most of its magnets, ordered alloys and semimetals, every crystal of over 24 atoms, and those with Pr, Nd or a noble gas. Eleven electron barriers with those metals, seven of them Cr's, were then 0.77 eV off, or 0.43 without Cr on BN, which was 2.2 eV too low. Three more were stopped unfinished.", "properties": {"electron barrier": {"bar": "missed, with an error in a change of substrate of 0.63 eV, against a bar of 0.40 and 1.31 for predicting no change", "least_change_taken_as_resolved": "0.65 eV"}, "hole barrier": {"bar": "missed, with an error in a change of substrate of 0.80 eV, against a bar of 0.40 and 1.71 for predicting no change", "least_change_taken_as_resolved": "0.8 eV"}}, "failed": {"a barrier's change between two metals on one substrate": "an error of 0.44 eV, against a bar of 0.40 and 0.38 for predicting no change", "work of separation": "an error in a change of 1.04 J/m², against a bar of 0.45 and 0.54 for predicting no change"}}, "known_limit": "Against measurements of liquid metals on crystals with a gap, this method's works of separation did worse than predicting no change. They are those of ideal, clean faces, and can be many times the measured ones, above all on diamond, SiC and nitrides. Our DFT code often warns that a k-mesh, which is shifted off Γ, lacks the crystal's symmetry. For 107 bulk crystals with that warning, the HSE06 gaps were within 0.1 eV of VASP's. Its effect on the slabs is untested.", "warnings": ["Nothing tests how far the two crystals would react in time, or whether this interface could be grown. Other faces, endings or oxygen contents can give very different values."], "caution": "Some of these results are doubtful; see the notes after them.", "substrate": {"formula": "MgO", "space_group": "Fm-3m", "lattice_lengths_A": [4.185, 4.185, 4.185], "face": "(100)", "cells_in_the_ending": 1, "outer_planes_before_relaxing": "MgO, MgO at 2.1 Å", "on_the_relaxed_bare_face": "each element's outermost atom lies at a depth of 0.0 Å for O and 0.0 Å for Mg", "hse06_gap_eV": 6.69, "r2scan_rvv10_gap_without_spin_orbit_coupling_eV": 5.78, "spin_orbit_coupling_included": false, "bare_ionisation_energy_eV": 6.3, "bare_electron_affinity_eV": -0.39}, "film": {"formula": "Ir3Ge7", "space_group": "Im-3m", "lattice_lengths_A": [8.674, 8.674, 8.674], "face": "(100)", "cells_in_the_ending": 1, "outer_planes_before_relaxing": "IrGe₄, Ir₄Ge₄ at 1.5 Å, IrGe₄ at 2.9 Å", "on_the_relaxed_bare_face": "each element's outermost atom lies at a depth of 0.0 Å for Ge and 0.5 Å for Ir", "note": "The lattice lengths are the unstrained crystal's, and the bare levels the strained film's.", "bare_work_function_eV": 4.64}, "fit": "1 cell of Ir₃Ge₇(100) on 9 of MgO(100), with [010] along [011], in 78.8 Å² and 222 atoms; the film is strained by +2.3% and +2.3% in the plane and −1.5% along its normal", "values": {"electron_barrier_eV": 3.11, "hole_barrier_eV": 3.58, "work_of_separation_J_per_m2": 0.72, "shortest_distance_across_A": 2.23, "interface_dipole_eV": 1.93}, "standard_errors": {}, "definitions": {"electron_barrier_eV": "The substrate's conduction edge less the Fermi level.", "hole_barrier_eV": "The Fermi level less the substrate's valence edge.", "work_of_separation_J_per_m2": "The energy to part the interface into two relaxed slabs, with the film still strained.", "shortest_distance_across_A": "The shortest distance between an atom of the substrate and one of the film.", "interface_dipole_eV": "How far joining raises the film's levels against the substrate's, from where a common vacuum level puts them."}, "search": ["the learned potential PET-MAD, with D3's dispersion, relaxed 30 placings of 3 pairs of endings, and has a work of separation of 0.82 J/m² for this one", "MgO ends, before relaxing and in one cell of its face, in MgO, MgO at 2.1 Å", "Ir₃Ge₇ ends, before relaxing and in one cell of its face, in IrGe₄, Ir₄Ge₄ at 1.5 Å, IrGe₄ at 2.9 Å"], "other_endings": ["in the same DFT with Ir₃Ge₇ ending in Ge₂, IrGe₄ at 0.7 Å, Ir₄Ge₄ at 2.2 Å, which ranks 0.31 J/m² behind: electron barrier 4.63 eV, hole barrier 2.06 eV, dipole +0.74 eV and work of separation 0.42 J/m², with a bare work function of 4.97 eV for Ir₃Ge₇ and Ge–O nearest across (its joined cell's furthest atom, of Ge, moved 0.80 Å)", "in the same DFT with Ir₃Ge₇ ending in Ge, IrGe₄ at 0.7 Å, Ir₄Ge₄ at 2.2 Å (the cut goes through a plane of Ge₂, and leaves it partly filled, with Ge), which ranks 0.32 J/m² behind: electron barrier 4.72 eV, hole barrier 1.97 eV, dipole +0.44 eV and work of separation 0.40 J/m², with a bare work function of 4.77 eV for Ir₃Ge₇ and Ge–O nearest across (its joined cell's furthest atom, of Ge, moved 0.84 Å)"], "bonding": "shortest distance across 2.23 Å (Ir–O, the film's atom first); contacts within 1.17 times their covalent radii and 0.7 Å of both atoms' shortest: Ir–O 1.3 per nm² at 2.23 Å, Ge–Mg 6.3 per nm² at 2.83–3.01 Å", "structure": {"cell_A": [[8.877, 0.0, 0.0], [0.0, 8.877, 0.0], [0.0, 0.0, 44.8]], "symbols": "Mg O Mg O Mg O Mg O Mg O Mg O Mg O Mg O Mg O Mg O Mg O Mg O Mg O Mg O Mg O Mg O Mg O Mg O Mg O Mg O Mg O Mg O Mg O Mg O Mg O Mg O Mg O Mg O Mg O Mg O Mg O Mg O Mg O Mg O Mg O Mg O Mg O Mg O Mg O Mg O Mg O Mg O Mg O Mg O Mg O Mg O Mg O Mg O Mg O Mg O Mg O Mg O Mg O Mg O Mg O Mg O Mg O Mg O Mg O Mg O Mg O Mg O Mg O Mg O Mg O Mg O Mg O Mg O Mg O Mg O Mg O Mg O Mg O Mg O Mg O Mg O Mg O Mg O Mg O Mg O Mg O Ge Ge Ge Ge Ge Ge Ir Ir Ir Ir Ir Ge Ge Ge Ge Ir Ge Ge Ge Ge Ge Ge Ge Ge Ge Ge Ir Ir Ir Ir Ir Ge Ge Ge Ge Ir Ge Ge Ge Ge Ge Ge Ge Ge Ge Ge Ir Ir Ir Ir Ir Ge Ge Ge Ge Ir Ge Ge Ge Ge", "substrate_atoms": 162, "positions_from_the_learned_potential_A": [[8.87, 8.88, 6.8], [1.48, 1.48, 6.79], [1.48, 1.48, 8.89], [8.87, 8.88, 8.91], [2.96, 2.96, 10.99], [1.48, 1.48, 11.0], [1.48, 1.48, 13.09], [0.0, 2.96, 13.09], [0.0, 0.0, 15.18], [1.48, 1.48, 15.18], [1.48, 1.48, 17.27], [2.96, 0.0, 17.27], [0.0, 8.88, 19.37], [1.48, 1.48, 19.35], [1.49, 1.49, 21.47], [0.01, 8.87, 21.43], [8.88, 0.01, 23.51], [1.48, 1.48, 23.59], [8.87, 2.96, 6.8], [1.48, 4.44, 6.79], [1.48, 4.44, 8.89], [8.87, 2.96, 8.91], [2.96, 5.92, 10.99], [1.48, 4.44, 11.0], [1.48, 4.44, 13.09], [0.0, 5.92, 13.09], [0.0, 2.96, 15.18], [1.48, 4.44, 15.18], [1.48, 4.44, 17.27], [2.96, 2.96, 17.27], [0.0, 2.96, 19.38], [1.48, 4.44, 19.35], [1.47, 4.44, 21.47], [0.01, 2.96, 21.44], [8.87, 2.99, 23.61], [1.48, 4.44, 23.52], [8.87, 5.92, 6.8], [1.48, 7.4, 6.79], [1.48, 7.4, 8.89], [8.87, 5.92, 8.91], [2.96, 8.88, 10.99], [1.48, 7.4, 11.0], [1.48, 7.4, 13.09], [0.0, 8.88, 13.09], [0.0, 5.92, 15.18], [1.48, 7.4, 15.18], [1.48, 7.4, 17.27], [2.96, 5.92, 17.27], [0.0, 5.92, 19.38], [1.48, 7.4, 19.35], [1.49, 7.39, 21.46], [0.0, 5.93, 21.44], [0.01, 5.9, 23.62], [1.47, 7.41, 23.51], [2.96, 8.88, 6.8], [4.44, 1.48, 6.79], [4.44, 1.48, 8.89], [2.96, 8.88, 8.91], [5.92, 2.96, 10.99], [4.44, 1.48, 11.0], [4.44, 1.48, 13.09], [2.96, 2.96, 13.09], [2.96, 0.0, 15.18], [4.44, 1.48, 15.18], [4.44, 1.48, 17.27], [5.92, 8.88, 17.27], [2.96, 0.0, 19.38], [4.44, 1.48, 19.35], [4.44, 1.47, 21.48], [2.96, 0.01, 21.45], [2.97, 8.85, 23.64], [4.44, 1.47, 23.57], [2.96, 2.96, 6.8], [4.44, 4.44, 6.79], [4.44, 4.44, 8.89], [2.96, 2.96, 8.91], [5.92, 5.92, 10.99], [4.44, 4.44, 11.0], [4.44, 4.44, 13.09], [2.96, 5.92, 13.09], [2.96, 2.96, 15.18], [4.44, 4.44, 15.18], [4.44, 4.44, 17.27], [5.92, 2.96, 17.27], [2.96, 2.96, 19.38], [4.44, 4.44, 19.35], [4.44, 4.44, 21.45], [2.97, 2.96, 21.46], [2.93, 2.97, 23.61], [4.45, 4.44, 23.57], [2.96, 5.92, 6.8], [4.44, 7.4, 6.79], [4.44, 7.4, 8.89], [2.96, 5.92, 8.91], [5.92, 8.88, 10.99], [4.44, 7.4, 11.0], [4.44, 7.4, 13.09], [2.96, 8.88, 13.09], [2.96, 5.92, 15.18], [4.44, 7.4, 15.18], [4.44, 7.4, 17.27], [5.92, 5.92, 17.27], [2.96, 5.92, 19.38], [4.44, 7.4, 19.35], [4.44, 7.4, 21.48], [2.97, 5.91, 21.45], [2.96, 5.92, 23.59], [4.45, 7.39, 23.53], [5.92, 8.88, 6.8], [7.4, 1.48, 6.79], [7.4, 1.48, 8.89], [5.92, 8.88, 8.91], [8.88, 2.96, 10.99], [7.4, 1.48, 11.0], [7.4, 1.48, 13.09], [5.92, 2.96, 13.09], [5.92, 0.0, 15.18], [7.4, 1.48, 15.18], [7.4, 1.48, 17.27], [8.88, 0.0, 17.27], [5.92, 8.88, 19.38], [7.4, 1.48, 19.35], [7.4, 1.48, 21.45], [5.92, 8.88, 21.45], [5.91, 8.87, 23.63], [7.42, 1.46, 23.47], [5.92, 2.96, 6.8], [7.4, 4.44, 6.79], [7.4, 4.44, 8.89], [5.92, 2.96, 8.91], [8.88, 5.92, 10.99], [7.4, 4.44, 11.0], [7.4, 4.44, 13.09], [5.92, 5.92, 13.09], [5.92, 2.96, 15.18], [7.4, 4.44, 15.18], [7.4, 4.44, 17.27], [8.88, 2.96, 17.27], [5.92, 2.96, 19.37], [7.4, 4.44, 19.35], [7.41, 4.45, 21.47], [5.9, 2.96, 21.45], [5.95, 2.96, 23.55], [7.41, 4.45, 23.51], [5.92, 5.92, 6.8], [7.4, 7.4, 6.79], [7.4, 7.4, 8.89], [5.92, 5.92, 8.91], [8.88, 8.88, 10.99], [7.4, 7.4, 11.0], [7.4, 7.4, 13.09], [5.92, 8.88, 13.09], [5.92, 5.92, 15.18], [7.4, 7.4, 15.18], [7.4, 7.4, 17.27], [8.88, 5.92, 17.27], [5.92, 5.92, 19.38], [7.4, 7.4, 19.35], [7.39, 7.39, 21.47], [5.92, 5.92, 21.45], [5.94, 5.93, 23.64], [7.4, 7.4, 23.57], [4.42, 0.12, 38.01], [8.86, 4.6, 38.01], [7.49, 7.67, 37.13], [1.38, 1.54, 37.12], [7.5, 1.53, 37.12], [1.36, 7.67, 37.12], [4.43, 4.59, 36.51], [3.0, 0.16, 35.6], [5.86, 0.16, 35.6], [8.87, 3.17, 35.6], [8.87, 6.04, 35.6], [1.98, 4.59, 36.39], [6.88, 4.59, 36.35], [4.43, 7.04, 36.33], [4.43, 2.14, 36.41], [4.43, 4.62, 34.06], [1.51, 1.68, 34.27], [7.36, 7.53, 34.27], [1.5, 7.53, 34.28], [7.36, 1.68, 34.28], [8.87, 4.6, 33.55], [4.43, 0.17, 33.55], [2.97, 3.14, 32.81], [5.9, 6.08, 32.81], [2.96, 6.08, 32.81], [5.9, 3.15, 32.81], [8.87, 0.18, 32.78], [7.45, 4.62, 31.4], [1.41, 4.61, 31.4], [4.42, 7.63, 31.39], [4.44, 1.59, 31.4], [6.64, 0.17, 31.4], [2.22, 0.16, 31.39], [8.87, 2.4, 31.4], [8.86, 6.83, 31.39], [8.87, 0.18, 30.02], [5.86, 6.06, 30.01], [3.04, 3.2, 29.95], [5.87, 3.18, 29.91], [2.97, 6.07, 29.97], [4.42, 0.17, 29.2], [0.0, 4.56, 29.25], [7.33, 7.52, 28.67], [1.59, 1.64, 28.65], [7.36, 1.63, 28.61], [1.44, 7.5, 28.64], [4.44, 4.73, 28.48], [2.92, 0.05, 27.15], [5.88, 0.1, 27.14], [0.09, 3.08, 27.23], [8.79, 6.03, 27.23], [2.3, 4.29, 26.96], [6.64, 4.73, 27.0], [4.58, 6.75, 26.84], [4.24, 1.87, 26.17], [4.49, 4.25, 25.81], [0.9, 1.02, 26.11], [7.87, 8.0, 26.08], [1.96, 6.86, 26.08], [6.9, 2.23, 26.04]], "relaxed_positions_A": [[8.87, 8.88, 6.8], [1.48, 1.48, 6.79], [1.48, 1.48, 8.89], [8.87, 8.88, 8.91], [2.96, 2.96, 10.99], [1.48, 1.48, 11.0], [1.48, 1.48, 13.09], [0.0, 2.96, 13.09], [0.0, 0.0, 15.18], [1.48, 1.48, 15.18], [1.48, 1.48, 17.27], [2.96, 0.0, 17.27], [-0.0, 8.88, 19.37], [1.48, 1.48, 19.37], [1.48, 1.49, 21.46], [0.0, 8.88, 21.47], [8.87, 0.01, 23.52], [1.46, 1.48, 23.69], [8.87, 2.96, 6.8], [1.48, 4.44, 6.79], [1.48, 4.44, 8.89], [8.87, 2.96, 8.91], [2.96, 5.92, 10.99], [1.48, 4.44, 11.0], [1.48, 4.44, 13.09], [0.0, 5.92, 13.09], [0.0, 2.96, 15.18], [1.48, 4.44, 15.18], [1.48, 4.44, 17.27], [2.96, 2.96, 17.27], [-0.0, 2.96, 19.37], [1.48, 4.44, 19.37], [1.47, 4.44, 21.48], [0.01, 2.95, 21.47], [8.86, 3.01, 23.62], [1.48, 4.44, 23.52], [8.87, 5.92, 6.8], [1.48, 7.4, 6.79], [1.48, 7.4, 8.89], [8.87, 5.92, 8.91], [2.96, 8.88, 10.99], [1.48, 7.4, 11.0], [1.48, 7.4, 13.09], [0.0, 8.88, 13.09], [0.0, 5.92, 15.18], [1.48, 7.4, 15.18], [1.48, 7.4, 17.27], [2.96, 5.92, 17.27], [0.0, 5.92, 19.37], [1.48, 7.4, 19.37], [1.48, 7.39, 21.47], [-0.0, 5.94, 21.47], [0.01, 5.88, 23.63], [1.47, 7.4, 23.56], [2.96, 8.88, 6.8], [4.44, 1.48, 6.79], [4.44, 1.48, 8.89], [2.96, 8.88, 8.91], [5.92, 2.96, 10.99], [4.44, 1.48, 11.0], [4.44, 1.48, 13.09], [2.96, 2.96, 13.09], [2.96, 0.0, 15.18], [4.44, 1.48, 15.18], [4.44, 1.48, 17.27], [5.92, 8.88, 17.27], [2.96, -0.0, 19.37], [4.44, 1.48, 19.37], [4.43, 1.47, 21.48], [2.95, 0.01, 21.49], [2.98, 8.83, 23.64], [4.42, 1.47, 23.66], [2.96, 2.96, 6.8], [4.44, 4.44, 6.79], [4.44, 4.44, 8.89], [2.96, 2.96, 8.91], [5.92, 5.92, 10.99], [4.44, 4.44, 11.0], [4.44, 4.44, 13.09], [2.96, 5.92, 13.09], [2.96, 2.96, 15.18], [4.44, 4.44, 15.18], [4.44, 4.44, 17.27], [5.92, 2.96, 17.27], [2.96, 2.96, 19.37], [4.44, 4.44, 19.37], [4.44, 4.44, 21.45], [2.96, 2.95, 21.5], [2.92, 2.99, 23.62], [4.44, 4.44, 23.57], [2.96, 5.92, 6.8], [4.44, 7.4, 6.79], [4.44, 7.4, 8.89], [2.96, 5.92, 8.91], [5.92, 8.88, 10.99], [4.44, 7.4, 11.0], [4.44, 7.4, 13.09], [2.96, 8.88, 13.09], [2.96, 5.92, 15.18], [4.44, 7.4, 15.18], [4.44, 7.4, 17.27], [5.92, 5.92, 17.27], [2.96, 5.92, 19.37], [4.44, 7.4, 19.37], [4.44, 7.4, 21.49], [2.97, 5.91, 21.46], [2.97, 5.91, 23.57], [4.44, 7.39, 23.54], [5.92, 8.88, 6.8], [7.4, 1.48, 6.79], [7.4, 1.48, 8.89], [5.92, 8.88, 8.91], [8.88, 2.96, 10.99], [7.4, 1.48, 11.0], [7.4, 1.48, 13.09], [5.92, 2.96, 13.09], [5.92, 0.0, 15.18], [7.4, 1.48, 15.18], [7.4, 1.48, 17.27], [8.88, 0.0, 17.27], [5.91, 8.88, 19.37], [7.4, 1.48, 19.37], [7.39, 1.49, 21.47], [5.92, 8.88, 21.49], [5.9, 8.86, 23.65], [7.4, 1.48, 23.53], [5.92, 2.96, 6.8], [7.4, 4.44, 6.79], [7.4, 4.44, 8.89], [5.92, 2.96, 8.91], [8.88, 5.92, 10.99], [7.4, 4.44, 11.0], [7.4, 4.44, 13.09], [5.92, 5.92, 13.09], [5.92, 2.96, 15.18], [7.4, 4.44, 15.18], [7.4, 4.44, 17.27], [8.88, 2.96, 17.27], [5.92, 2.96, 19.37], [7.4, 4.44, 19.37], [7.4, 4.45, 21.48], [5.9, 2.96, 21.47], [5.95, 2.99, 23.54], [7.4, 4.46, 23.52], [5.92, 5.92, 6.8], [7.4, 7.4, 6.79], [7.4, 7.4, 8.89], [5.92, 5.92, 8.91], [8.88, 8.88, 10.99], [7.4, 7.4, 11.0], [7.4, 7.4, 13.09], [5.92, 8.88, 13.09], [5.92, 5.92, 15.18], [7.4, 7.4, 15.18], [7.4, 7.4, 17.27], [8.88, 5.92, 17.27], [5.92, 5.92, 19.37], [7.4, 7.4, 19.37], [7.39, 7.39, 21.46], [5.92, 5.92, 21.48], [5.93, 5.92, 23.65], [7.41, 7.41, 23.67], [4.44, 0.11, 38.0], [8.87, 4.59, 38.0], [7.5, 7.65, 37.11], [1.39, 1.52, 37.11], [7.52, 1.52, 37.11], [1.38, 7.65, 37.11], [4.45, 4.57, 36.49], [3.02, 0.14, 35.58], [5.88, 0.15, 35.59], [8.88, 3.15, 35.58], [8.88, 6.02, 35.59], [2.0, 4.57, 36.37], [6.89, 4.57, 36.34], [4.44, 7.02, 36.32], [4.44, 2.12, 36.4], [4.45, 4.6, 34.04], [1.53, 1.66, 34.26], [7.37, 7.51, 34.26], [1.52, 7.51, 34.26], [7.37, 1.66, 34.26], [8.89, 4.59, 33.53], [4.45, 0.15, 33.53], [2.99, 3.13, 32.8], [5.91, 6.06, 32.79], [2.97, 6.06, 32.79], [5.92, 3.13, 32.8], [8.89, 0.16, 32.76], [7.47, 4.6, 31.38], [1.43, 4.59, 31.38], [4.44, 7.62, 31.38], [4.46, 1.58, 31.38], [6.66, 0.15, 31.38], [2.24, 0.15, 31.38], [8.89, 2.39, 31.38], [8.88, 6.81, 31.38], [8.89, 0.15, 30.02], [5.88, 6.05, 29.99], [3.06, 3.19, 29.93], [5.88, 3.16, 29.92], [2.98, 6.07, 29.96], [4.44, 0.16, 29.18], [0.01, 4.55, 29.24], [7.37, 7.5, 28.64], [1.59, 1.61, 28.63], [7.37, 1.59, 28.6], [1.45, 7.51, 28.61], [4.46, 4.73, 28.47], [2.95, 0.04, 27.09], [5.89, 0.07, 27.09], [0.08, 3.07, 27.2], [8.84, 5.99, 27.18], [2.31, 4.28, 26.93], [6.65, 4.71, 26.92], [4.59, 6.73, 26.85], [4.27, 1.82, 26.04], [4.49, 4.22, 25.78], [0.97, 1.07, 26.04], [7.83, 7.9, 26.01], [1.98, 6.87, 26.07], [6.94, 2.16, 26.06]], "largest_force_eV_per_A": 0.051}, "notes_on_the_results": {"warnings": ["The joined cell has rearranged, moving an atom of Ge in Ir₃Ge₇ by 1.2 Å, and another search could end elsewhere."]}, "run_times": ["structure search with the learned potential PET-MAD and D3 (222 atoms): 508 s on 16 vCPUs (AMD EPYC).", "r²SCAN+rVV10 potentials and edges of a bulk crystal in our DFT code (2 atoms): 6 s on 16 vCPUs (Intel Xeon).", "HSE06 band edges of a bulk crystal in our DFT code (2 atoms): 4 s on 16 vCPUs (AMD EPYC).", "r²SCAN+rVV10 relaxation of a slab in our DFT code, 7 runs (60 to 222 atoms): 61 to 935 s each on 16 vCPUs (AMD EPYC).", "r²SCAN+rVV10 single point of a slab in our DFT code, 3 runs (222 atoms): 299 to 512 s each on 60 vCPUs (AMD EPYC, Intel Xeon).", "r²SCAN+rVV10 single point of a slab in our DFT code, 4 runs (60 to 162 atoms): 66 to 98 s each on 16 vCPUs (AMD EPYC).", "r²SCAN+rVV10 relaxation of a slab in our DFT code (222 atoms): 3,608 s on 16 vCPUs (AMD EPYC)."]}